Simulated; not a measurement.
{"property": "nucleation of a metal on a surface: a small cluster, flat against heaped", "metal": "Mg", "atoms": 4, "substrate": "bare TiN(100)", "series": ["Mg clusters on bare TiN(100), by the number of atoms", "Clusters of 4 atoms on bare TiN(100), by the metal", "Clusters of 4 Mg atoms, by the substrate"], "slab": "The slab was cut from the bulk crystal, with 4 atomic layers. The lowest 2 are held at the bulk's places. Its cell has 104 atoms. ", "method": "Plane-wave PAW DFT, with a dipole correction, a 3×3 k-mesh and 0.15 eV of Gaussian smearing, from which the energies are extrapolated to none. r²SCAN+rVV10 (cutoff 510 eV) chose the structures. RPBE (510 eV) and PBEsol (510 eV) relaxed those again wherever they give a value, with no wider search. All are on r²SCAN+rVV10's lattice. In the DFT code each final energy had a search for lower electronic states with collinear spins, which doesn't try every magnetic order. There is no spin–orbit, zero-point or thermal term, and no vibrations were calculated. The free atom is in each method's lowest state, which needn't be the real atom's.", "search": "The learned potentials PET-MAD-S v1.6.0 and PET-OMat-S v1.0.0 (with D3) and a third one relaxed 490 random, grown and altered starts, and any that split or came within 4.3 Å of its periodic image was dropped. r²SCAN+rVV10 at 450 eV on a 2×2 k-mesh shifted off Γ began to relax 15 of their low structures, and went on with 4, of which 2 had the full settings. A potential also chose some of the relaxations' steps, but every structure here ends on DFT's own forces (at most 0.06 eV/Å, or 0.08 in the other relaxed methods).", "definitions": "A cluster is heaped if an atom sits on top of others, or stands over 1.2 Å above one and clearly further from the slab, so an upright one counts. Any other is called flat, and can be tilted, puckered or even three-dimensional. Either may be a saddle. One under which a bond of the slab has parted counts apart, as reacted. Reactions, alloying and defects weren't searched for. But for their difference, the energies are of the lower of flat and heaped, and a positive binding is a gain.", "known_errors": "This method missed our own marks against measurements. In r²SCAN+rVV10, dimers' binding on metals had a median error of 47% (0.09 eV; always guessing the measured median gives 34%), too strong in 6 of 14, with the right sign in 10 of 11 changes over 0.1 eV. Lone atoms' binding, nearly all on metals, had a median error of 26% (0.53 eV; always guessing the measured median gives 15%), too strong in 21 of 26, with the right sign in 48 of 62 changes over 0.1 eV. Whether the flat cluster of six is the lower gave the observed wetting in 50 of 59 pairs, and wrongly said 'wets' in 9 and 'does not wet' in 0, while guessing that metals alone are wetted gets 50. No nitride, silica or passivated face was among these. A search of twice the effort from another seed, on 25 random pairs of this sort, ended over 0.1 eV lower for 8 of 129 structures and as much higher for 1 (by at most 1.2 eV, or 11% of that one's binding against free atoms). It found 6 forms that the first hadn't, and missed 3. With a denser mesh (and a metal one layer thicker) or a wider sheet, the binding per atom of 12 clusters of four against free atoms moved by at most 0.09 eV (2%). Heaped less flat moved by at most 0.11 eV (10% of its mean size), but for one case whose new search missed the lowest heap, by 2.0 eV.", "doubts": ["Some of these results are doubtful; see the notes after them."], "energies_eV": {"binding per atom, against lone adatoms": {"r²SCAN+rVV10": 0.62, "RPBE": 0.54, "PBEsol": 0.61}, "binding of the last atom, against a lone adatom": {"r²SCAN+rVV10": 1.12, "RPBE": 1.0, "PBEsol": 1.12}, "energy per atom over the bulk metal": {"r²SCAN+rVV10": 0.36, "RPBE": 0.55, "PBEsol": 0.38}, "binding per atom, against free atoms": {"r²SCAN+rVV10": 1.45, "RPBE": 0.78, "PBEsol": 1.33}, "binding against two clusters, of 2 and 2 atoms": {"r²SCAN+rVV10": 1.31, "RPBE": 1.19, "PBEsol": 1.34}}, "agreement_on_the_sign": {"binding per atom, against lone adatoms": "all 3 methods agree"}, "forms_not_found": {"heaped": "Of the heaped structures that r²SCAN+rVV10 followed, 4 became flat."}, "structures_in_r²SCAN+rVV10": {"surface_cell_ang": [[10.77, 0.0], [0.0, 10.77]], "flat": {"shape": "planar", "raised_atoms": 0, "distances_between_neighbours_ang": [2.96, 2.96, 2.96, 2.96], "each_atom's_nearest_in_the_slab_ang": ["N 2.14", "N 2.14", "N 2.14", "N 2.14"], "heights_over_the_clean_slab's_highest_atom_but_H_ang": [2.13, 2.13, 2.13, 2.13], "largest_move_of_a_slab_atom_but_H_ang": 0.1, "atoms'_Hirshfeld_moments_muB": [0.0, 0.0, 0.0, 0.0], "moment_of_the_cell_muB": 0.0, "work_function_eV": 3.55, "binding_within_the_cluster_lifted_off_and_frozen_eV": 0.42, "binding_of_that_frozen_cluster_to_the_slab_eV": 5.39, "distance_to_its_periodic_image_ang": 6.7, "atoms_from_its_middle_ang": ["Mg 2.05 0.41 0.00", "Mg 0.41 -2.05 0.00", "Mg -0.41 2.05 0.00", "Mg -2.05 -0.41 0.00"], "nearest_slab_atoms_ang": ["N 2.08 0.42 -2.14", "N 0.42 -2.08 -2.14", "N -0.42 2.08 -2.14", "N -2.08 -0.42 -2.14", "Ti -2.53 1.69 -2.20", "Ti 1.69 2.53 -2.20", "Ti 2.53 -1.69 -2.20", "Ti -1.69 -2.53 -2.20", "Ti 0.00 0.00 -2.26", "Ti -0.84 4.18 -2.26", "Ti -4.18 -0.84 -2.26", "Ti 4.18 0.84 -2.26", "Ti 0.84 -4.18 -2.26"]}}, "lone_adatom": {"binding_against_the_free_atom_eV": {"r²SCAN+rVV10": 0.83, "RPBE": 0.24, "PBEsol": 0.72}, "in_r²SCAN+rVV10": {"each_atom's_nearest_in_the_slab_ang": ["N 2.16"], "heights_over_the_clean_slab's_highest_atom_but_H_ang": [2.17], "largest_move_of_a_slab_atom_but_H_ang": 0.07, "bader_charge_e": 0.4, "atoms'_Hirshfeld_moments_muB": [0.0], "moment_of_the_cell_muB": 0.0, "work_function_eV": 3.38}}, "free_atom's_unpaired_electrons": {"r²SCAN+rVV10": 0.0, "RPBE": 0.0, "PBEsol": 0.0}, "bulk_metal_cohesive_energy_eV": {"r²SCAN+rVV10": 1.82, "RPBE": 1.33, "PBEsol": 1.72}, "clean_slab_in_r²SCAN+rVV10": {"work_function_eV": 2.77}, "other_runs": "Those of the lone adatom, the clean slab and the other references are in this pair's record of two atoms, and each smaller cluster's in its own.", "notes_on_the_results": {"doubts": ["With 4 Mg a learned potential gave a lower structure that came too near its periodic image, such as an endless chain, so a larger cell may hold a lower and longer shape."]}, "run_times": ["relaxations with a learned potential, and not DFT, 4 runs (108 atoms): 1 to 19 s each on one shared H100.", "search for a cluster's structures on the learned potential PET-MAD-S v1.6.0 (108 atoms): 616 s on 8 vCPUs (AMD EPYC).", "search for a cluster's structures on the learned potential PET-OMat-S v1.0.0 (108 atoms): 509 s on 8 vCPUs (AMD EPYC).", "r²SCAN+rVV10 points of a first look at a cluster, in the DFT code, 6 runs (108 atoms): 10 to 12 s each on one H100.", "r²SCAN+rVV10 points of a first look at a cluster (first steps chosen on PET-MAD-S v1.6.0, corrected to them), in the DFT code, 4 runs (108 atoms): 19 to 45 s each on one H100.", "r²SCAN+rVV10 points of a first look at a cluster (first steps chosen on PET-OMat-S v1.0.0, corrected to them), in the DFT code, 5 runs (108 atoms): 16 to 18 s each on one H100.", "r²SCAN+rVV10 points that relax a cluster (first steps chosen on PET-MAD-S v1.6.0, corrected to them), in the DFT code (108 atoms): 47 s on one H100.", "r²SCAN+rVV10 points that relax a cluster (first steps chosen on PET-OMat-S v1.0.0, corrected to them), in the DFT code (108 atoms): 38 s on one H100.", "r²SCAN+rVV10 points that relax a cluster, with the search for lower states (first steps chosen on PET-MAD-S v1.6.0, corrected to them), in the DFT code (108 atoms): 51 s on one H100.", "r²SCAN+rVV10 points that relax a cluster, with the search for lower states, in the DFT code, 2 runs (108 atoms): 79 to 83 s each on one H100.", "RPBE points that relax a cluster, with the search for lower states (first steps chosen on PET-MAD-S v1.6.0, corrected to them), in the DFT code (108 atoms): 52 s on one H100.", "PBEsol points that relax a cluster, with the search for lower states (first steps chosen on PET-MAD-S v1.6.0, corrected to them), in the DFT code (108 atoms): 37 s on one H100.", "r²SCAN+rVV10 single points of a cluster lifted off its slab, with the search for lower states, in the DFT code (4 atoms): 14 s on one H100."]}